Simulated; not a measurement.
{"property": "binding of a point defect to a dislocation", "host": "Ir", "host_structure": "fcc", "dislocation": "1/2⟨110⟩ 60° dislocation", "burgers_vector": "1/2⟨110⟩, 2.71 Å long", "line": "⟨110⟩", "glide_plane": "{111}", "defect": "P in place of Ir", "series": ["Substitutes for Ir, and its vacancy, at the 1/2⟨110⟩ 60° dislocation in Ir, by defect", "P in place of Ir at the dislocations of Ir, by dislocation", "Substitutional P at the 1/2⟨110⟩ 60° dislocation in fcc elements, by host"], "definition": "The defect's energy in the perfect crystal less that at its best place found at the core, each over the same cell without it, so that a positive value means attraction. The defect is defined by the atoms added and removed, and may take any shape.", "cell": "A periodic cell of 630 atoms, 8.1 Å long along the line, has two straight dislocations of opposite sign. Each lies 24 Å from the nearest other, and the cell was strained to cancel its mean normal stresses across the line, which leaves shear stresses of up to 2.5 GPa. Like dislocations repeat every 41 Å on a glide plane, which makes a split or spread core narrower than a lone one. One dislocation takes the defect.", "method": "Plane-wave PAW DFT in our DFT code, at 0 K, with no vibrations or spin–orbit coupling. Every run has a cutoff of 330 eV (the middle of its fade, and below the program's default for many elements), with our DFT code's larger frozen core for Ir, and Gaussian smearing of 0.25 eV. PBEsol relaxed the structures, at its own lattice. The values in r²SCAN and RPBE are single points on those, scaled to each one's own volume. Each supercell's energy follows our DFT code's search for lower electronic states, magnetic ones included. The reference is a perfect supercell of 243 atoms with the same length along the line. Forces are under 0.02 eV/Å, with the atoms over 11 Å across the line from the defect held, on a 1×1×2 k-mesh that is shifted by a quarter step. Half-shifted meshes of 2×2×8 and 3×3×8 in the two cells, run from the same moments with no new search, change PBEsol's binding by +0.00 eV, which is added to each method's value. They also decide between places within 0.08 eV.", "search": "At the core the learned potential PET-MAD made 42 relaxations, from unlike sites and from random leaps. DFT relaxed 5 structures: the lowest of those and some sites picked for their strain or bonding. The perfect crystal was searched likewise, with 2 in DFT.", "known_errors": "This kind of calculation narrowly missed its check against measurements. r²SCAN gave 9 of 13 bindings within a factor of 1.5 (median error 18%), while H in Al, N in Fe, O in Ta and Ag in Al were 36 to 70% too weak. Differences between like cases had 13 of 16 signs right, but a median error of 53%, where 50% was allowed. That covers only the hosts Al, Fe, Ni, Cu, Ag, Ta and W. In a test with embedded-atom potentials, this cell bound a vacancy 15% more strongly in Al and 26% more strongly in Cu than a cell over twice as wide. In 5 DFT repeats, a line at least half as long again changed the binding by 0.015 eV (3%) on average. In 11 random cases, a search twice as wide and from another seed changed none by over 0.03 eV (3%). On nine bindings in Al, Cu, Mo and W, eight of them in smaller cells, r²SCAN in VASP differed by 0.012 eV (2%) on average, and by at most 0.035 eV (9%). On 27 in Al, Nb and Ta it differed by 0.029 eV (4%) on average, and most for Fe, whose moments differed too: by 0.12 eV (14%) in Ta, and by 0.23 eV in Nb, where our DFT code found no binding. In 58 tests of r²SCAN, PBEsol and RPBE on small cells, these settings gave forces within 0.5% of those at 600 eV with the default cores.", "binding_energy_eV": {"PBEsol": 1.33, "r²SCAN": 1.62, "RPBE": 1.41}, "agreement": "All find attraction. They span 0.29 eV, or 20% of their mean size.", "by_place": {"about": "PBEsol's binding at each unlike place that it relaxed, on the relaxations' mesh, plus the finer meshes' change of the best place's binding. So the other rows can be 0.1 eV off.", "columns": ["x from the core's middle (Å)", "y", "the clean site's volume (% over the crystal's)", "nearest atoms", "binding (eV)"], "rows": [[-2.9, 1.5, 8.2, "5 Ir at 2.27–2.45 Å", 1.33], [-3.5, -0.6, -2.1, "7 Ir at 2.32–2.72 Å", 1.28], [5.7, -0.8, -0.7, "9 Ir at 2.38–2.89 Å", 1.22], [-2.8, -2.8, -3.2, "10 Ir at 2.39–2.98 Å", 0.44], [0.2, -12.1, -0.2, "11 Ir at 2.38–2.93 Å", 0.07, "between the dislocations"]]}, "structures_in_PBEsol": {"about": "Of the main states. Atoms are given in Å from the guest, with z along the line, and at the core y normal to {111}. The crystal's nearest neighbours are 2.71 Å apart. A Löwdin charge depends on its basis, and suits only a comparison of the two places.", "clean_core": {"atoms_unlike_the_crystal's_by_common_neighbour_analysis_in_2.71_ang_of_line": {"hcp": 7, "other": 3}}, "at_the_core": {"ang_from_the_core's_middle": 3.3, "side": "away from the extra half-plane (stretched)", "clean_site's_Voronoi_volume_percent_over_the_crystal's": 8.2, "nearest_atoms": "5 Ir at 2.27–2.45 Å", "ang_off_its_site": 0.61, "host_atoms_that_moved_over_0.3_bonds": 1, "Lowdin_charge_e": 0.06, "moment_added_to_the_cell_muB": 0.0, "atoms": ["P 0.00 0.00 0.00", "Ir -0.52 -1.70 1.41", "Ir -0.67 -0.27 -2.20", "Ir 1.21 1.89 0.61", "Ir 2.21 -0.25 -0.90", "Ir -1.32 1.92 -0.75", "Ir -0.52 -2.62 -1.10", "Ir 2.29 -0.25 1.84", "Ir 1.67 -2.54 0.28", "Ir -1.32 1.96 1.95", "Ir 1.20 1.90 -2.15", "Ir -3.16 -0.17 -0.96", "Ir -0.30 -0.10 3.37", "Ir -3.06 -0.18 1.76", "Ir -2.72 -2.45 0.33", "Ir 1.69 -2.51 -2.45", "Ir 1.29 1.94 3.31"]}, "in_the_perfect_crystal": {"nearest_atoms": "11 Ir at 2.37–2.94 Å", "ang_off_its_site": 0.37, "host_atoms_that_moved_over_0.3_bonds": 0, "Lowdin_charge_e": -0.07, "moment_added_to_the_cell_muB": 0.0, "atoms": ["P 0.00 0.00 0.00", "Ir -0.01 -0.01 2.37", "Ir 2.32 0.00 0.97", "Ir -0.80 2.20 0.97", "Ir 0.76 -2.21 0.97", "Ir -2.36 -0.01 0.96", "Ir 1.54 2.19 -0.38", "Ir -1.57 -2.21 -0.38", "Ir 2.34 -0.01 -1.74", "Ir 0.77 -2.22 -1.74", "Ir -0.81 2.21 -1.74", "Ir -2.37 0.00 -1.74", "Ir -0.02 -0.01 -3.01", "Ir 1.55 2.20 2.34", "Ir -1.58 -2.22 2.34", "Ir 3.10 -2.22 -0.38", "Ir -3.14 2.20 -0.38"]}}, "run_times": ["PBEsol relaxation of the host alone in the dipole's cell, with a search for lower electronic states, in our DFT code (630 atoms): 256 s on one H200.", "a search of a defect's sites and shapes, with the learned potential PET-MAD, 2 runs (243 to 630 atoms): 119 to 312 s each on 16 vCPUs (AMD EPYC, Intel Xeon).", "PBEsol relaxation of the defect in the dipole's cell, with a search for lower electronic states, in our DFT code, 4 runs (630 atoms): 195 to 221 s each on one H100.", "PBEsol relaxation of the defect in the dipole's cell, with a search for lower electronic states, in our DFT code (630 atoms): 232 s on one H200.", "PBEsol relaxation of the host after the guest has left, in the dipole's cell, with a search for lower electronic states, in our DFT code (630 atoms): 231 s on one H200.", "PBEsol single point of the host alone in the dipole's cell, on a finer mesh, in our DFT code, 2 runs (630 atoms): 245 to 369 s each on one H200.", "PBEsol single point of the defect in the dipole's cell, on a finer mesh, in our DFT code (630 atoms): 303 s on one H200.", "PBEsol single point of the defect in the dipole's cell, on a finer mesh, in our DFT code, which lacked memory, which ended unfinished: 511 s on 32 vCPUs (AMD EPYC).", "PBEsol single point of the defect in the dipole's cell, on a finer mesh, in our DFT code, 2 runs (630 atoms): 476 to 480 s each on one H100.", "r²SCAN single point of the defect in the dipole's cell, with a search for lower electronic states, in our DFT code (630 atoms): 289 s on one H200.", "r²SCAN single point of the host alone in the dipole's cell, with a search for lower electronic states, in our DFT code (630 atoms): 294 s on one H200.", "RPBE single point of the defect in the dipole's cell, with a search for lower electronic states, in our DFT code (630 atoms): 174 s on one H100.", "RPBE single point of the host alone in the dipole's cell, with a search for lower electronic states, in our DFT code (630 atoms): 198 s on one H200.", "PBEsol relaxation of the host alone in the perfect supercell, with a search for lower electronic states, in our DFT code (243 atoms): 751 s on 16 vCPUs (AMD EPYC).", "PBEsol relaxation of the defect in the perfect supercell, with a search for lower electronic states, in our DFT code, 2 runs (243 atoms): 759 to 803 s each on 16 vCPUs (AMD EPYC).", "PBEsol single point of the host alone in the perfect supercell, on a finer mesh, in our DFT code (243 atoms): 41 s on one H200.", "PBEsol single point of the defect in the perfect supercell, on a finer mesh, in our DFT code (243 atoms): 53 s on one H200.", "r²SCAN single point of the defect in the perfect supercell, with a search for lower electronic states, in our DFT code (243 atoms): 1,064 s on 16 vCPUs (AMD EPYC).", "r²SCAN single point of the host alone in the perfect supercell, with a search for lower electronic states, in our DFT code (243 atoms): 1,219 s on 16 vCPUs (AMD EPYC).", "RPBE single point of the defect in the perfect supercell, with a search for lower electronic states, in our DFT code (243 atoms): 642 s on 16 vCPUs (AMD EPYC).", "RPBE single point of the host alone in the perfect supercell, with a search for lower electronic states, in our DFT code (243 atoms): 890 s on 16 vCPUs (AMD EPYC)."]}